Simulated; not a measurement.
{"formula": "Y6Mg23Zn", "space_group": "Fm-3m", "property": "Bader charges", "method": {"name": "r²SCAN, with Bader's analysis of the density", "program": "our DFT code", "known_error": "In our tests on over 100 crystals, our DFT code's and VASP's mean charges of an element differed by 0.01 e in the median, and by about 0.3 e at most, in perchlorates, where our DFT code's match a calculation with all the electrons."}, "notes": ["Sites are numbered by element in the order of the structure's list, and are given only where an element's atoms differ by 0.05 e or more.", "A Bader charge is not an oxidation state: in a salt it's usually smaller, and in an alloy it also counts how the atoms share the space.", "Our own script averages the atoms' charges, and gives any maximum of the density on a bond between two like atoms of a non-metal or metalloid to those atoms.", "Electrons between the atoms, as in an electride, count as an atom's unless the density has a maximum there."], "values": {"mean_charges_e": {"Y": 1.36, "Mg": -0.26, "Zn": -2.23}, "charges_of_unlike_sites_e": {"Mg1": -1.27, "Mg2": 0.0, "Mg3": 0.55, "Mg4": -1.13}, "mean_basin_volumes_Å3": {"Y": 21.6, "Mg": 24.7, "Zn": 36.0}}, "structure": {"cell": {"a": 14.314}, "sites": [["Y", "24e", 0.2982, 0, 0], ["Mg", "4a", 0, 0, 0], ["Mg", "24d", 0, 0.25, 0.25], ["Mg", "32f", 0.1213, 0.1213, 0.1213], ["Mg", "32f", 0.332, 0.332, 0.332], ["Zn", "4b", 0.5, 0.5, 0.5]], "relaxed_in": "r²SCAN", "starting_structure": "a guess, made by putting other elements into another crystal's structure, and relaxing or resizing it with learned potentials"}, "ground_state": {"method": "r²SCAN", "program": "our DFT code", "energy_above_hull_meV_per_atom": 6, "magnetic_order": "none"}, "run_times": {"this_property": ["Our DFT code, r²SCAN single point with Bader charges (30 atoms, 5×5×5 k-mesh): 26 s on 16 vCPUs (Intel Xeon)."]}}